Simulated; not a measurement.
{"material": "Im-3m Mo(110) on P6₃/mmc InSe(0001)", "family": "metals on semiconductors and insulators", "design": {"substrate": "InSe", "film": "Mo", "fit": 1}, "method": "One abrupt interface between two stoichiometric slabs in vacuum, at 0 K, with the film strained to the substrate. Indices are on the axes of each space group's standard setting. Each crystal was relaxed beforehand in r²SCAN+rVV10 in VASP. The learned potential PET-MAD ranked its faces and endings, and with D3 chose the arrangement, and but for magnetic metals and some other magnets set the film's thinning and inner displacements and each slab's far face, which DFT holds as they are. r²SCAN+rVV10 in our DFT code (PAW, 480 eV, dipole correction) relaxed up to 6 Å on each side of the interface, and the same atoms of each slab alone, for up to three pairs of endings. The values are those of the pair with the highest work of separation less the cost of its two cuts, which is the potential's less what the bare slabs gain in DFT. Band edges are those of the unstrained bulk crystals in HSE06, plus any spin–orbit shift from r²SCAN in VASP, lined up by the atoms' potentials in each slab's middle, and followed to the interface along any field there.", "check_against_measurements": {"summary": "The barriers were compared with published measurements on 249 pairs, whatever face was measured and with a pair's two barriers related by its measured gap, and were 0.45 eV off for electrons and 0.53 for holes (root mean square), with the largest misses on wide gaps. Their differences between two substrates under one metal beat predicting none, though for electrons only narrowly without the gaps of over 5 eV, but those between two metals on one substrate didn't: they were 0.44 eV off against 0.38, though 70% of those measured at 0.2 eV or more had the right sign. The works were compared with those of 62 pairs, mostly from liquid drops on ceramics or glass and then raised by 28% (the median by which the solid metals' calculated surface energies exceed their liquids' measured surface tensions), and were 0.76 J/m² too high on average, most of all on nitrides, SiC and diamond, and their differences were worse than predicting none (1.04 against 0.54 J/m²). The dipole is unchecked. Where two metals' barriers were calculated to differ by 0.65 eV or more, the measured difference was typically a third of that, so a ranking of metals is the calculation's, and may not hold in real contacts. The 25 electron barriers that were calculated at 0.6 eV or less, with 1.5 eV or more for holes, were 0.5 eV too low on average. About a fifth of the library was added after this comparison: most of its magnets, ordered alloys and semimetals, every crystal of over 24 atoms, and those with Pr, Nd or a noble gas. Eleven electron barriers with those metals, seven of them Cr's, were then 0.77 eV off, or 0.43 without Cr on BN, which was 2.2 eV too low. Three more were stopped unfinished.", "properties": {"electron barrier": {"bar": "missed, with an error in a change of substrate of 0.63 eV, against a bar of 0.40 and 1.31 for predicting no change", "least_change_taken_as_resolved": "0.65 eV"}, "hole barrier": {"bar": "missed, with an error in a change of substrate of 0.80 eV, against a bar of 0.40 and 1.71 for predicting no change", "least_change_taken_as_resolved": "0.8 eV"}}, "failed": {"a barrier's change between two metals on one substrate": "an error of 0.44 eV, against a bar of 0.40 and 0.38 for predicting no change", "work of separation": "an error in a change of 1.04 J/m², against a bar of 0.45 and 0.54 for predicting no change"}}, "warnings": ["Nothing tests how far the two crystals would react in time, or whether this interface could be grown. Other faces, endings or oxygen contents can give very different values."], "caution": "Some of these results are doubtful; see the notes after them.", "substrate": {"formula": "InSe", "space_group": "P6_3/mmc", "lattice_lengths_A": [4.026, 4.026, 16.911], "face": "(0001)", "cells_in_the_ending": 1, "outer_planes_before_relaxing": "Se, In at 1.3 Å", "on_the_relaxed_bare_face": "each element's outermost atom lies at a depth of 0.0 Å for Se and 1.3 Å for In", "hse06_gap_eV": 1.12, "r2scan_rvv10_gap_without_spin_orbit_coupling_eV": 0.81, "spin_orbit_coupling_included": true, "bare_ionisation_energy_eV": 5.69, "bare_electron_affinity_eV": 4.57}, "film": {"formula": "Mo", "space_group": "Im-3m", "lattice_lengths_A": [3.149, 3.149, 3.149], "face": "(110)", "cells_in_the_ending": 1, "outer_planes_before_relaxing": "Mo, Mo at 2.2 Å", "note": "The lattice lengths are the unstrained crystal's, and the bare levels the strained film's.", "bare_work_function_eV": 4.71}, "fit": "8 cells of Mo(110) on 4 of InSe(0001), with [3-31] along [1-100], in 56.1 Å² and 96 atoms; the film is strained by +2.8% and −2.6% in the plane and −0.2% along its normal", "values": {"electron_barrier_eV": 0.73, "hole_barrier_eV": 0.39, "work_of_separation_J_per_m2": 1.58, "shortest_distance_across_A": 2.5, "interface_dipole_eV": -0.59}, "standard_errors": {}, "definitions": {"electron_barrier_eV": "The substrate's conduction edge less the Fermi level.", "hole_barrier_eV": "The Fermi level less the substrate's valence edge.", "work_of_separation_J_per_m2": "The energy to part the interface into two relaxed slabs, with the film still strained.", "shortest_distance_across_A": "The shortest distance between an atom of the substrate and one of the film.", "interface_dipole_eV": "How far joining raises the film's levels against the substrate's, from where a common vacuum level puts them."}, "search": ["the learned potential PET-MAD, with D3's dispersion, relaxed 32 placings, and has a work of separation of 1.78 J/m² for this one", "InSe ends, before relaxing and in one cell of its face, in Se, In at 1.3 Å"], "other_endings": [], "bonding": "shortest distance across 2.50 Å (Mo–Se, the film's atom first); contacts within 1.17 times their covalent radii and 0.7 Å of both atoms' shortest: Mo–Se 24.9 per nm² at 2.50–2.91 Å, Mo–In 3.6 per nm² at 3.05–3.16 Å", "structure": {"cell_A": [[0.0, 6.973, 0.0], [-8.051, 0.0, 0.0], [0.0, 0.0, 50.4]], "symbols": "Se In In Se Se In In Se Se In In Se Se In In Se Se In In Se Se In In Se Se In In Se Se In In Se Se In In Se Se In In Se Se In In Se Se In In Se Mo Mo Mo Mo Mo Mo Mo Mo Mo Mo Mo Mo Mo Mo Mo Mo Mo Mo Mo Mo Mo Mo Mo Mo Mo Mo Mo Mo Mo Mo Mo Mo Mo Mo Mo Mo Mo Mo Mo Mo Mo Mo Mo Mo Mo Mo Mo Mo", "substrate_atoms": 48, "positions_from_the_learned_potential_A": [[-4.02, 2.33, 7.54], [-2.01, 1.17, 8.81], [-2.01, 1.16, 11.61], [-4.03, 2.32, 12.88], [-2.01, 1.16, 16.01], [-4.03, 2.32, 17.28], [-4.03, 2.32, 20.07], [-2.01, 1.16, 21.33], [-4.03, 2.32, 24.46], [-2.02, 1.15, 25.72], [-2.85, 1.37, 28.5], [-4.97, 3.16, 29.97], [-6.03, 5.82, 7.54], [-4.02, 4.66, 8.81], [-4.03, 4.65, 11.61], [-6.04, 5.81, 12.88], [-4.03, 4.65, 16.01], [-6.04, 5.81, 17.28], [-6.04, 5.81, 20.07], [-4.03, 4.65, 21.33], [-6.04, 5.81, 24.46], [-4.01, 4.62, 25.73], [-6.0, 4.83, 27.81], [-7.91, 4.73, 30.11], [-8.04, 2.33, 7.54], [-6.03, 1.17, 8.81], [-6.04, 1.16, 11.61], [0.0, 2.32, 12.88], [-6.04, 1.16, 16.01], [0.0, 2.32, 17.28], [0.0, 2.32, 20.07], [-6.04, 1.16, 21.33], [0.0, 2.32, 24.46], [-6.03, 1.17, 25.89], [-5.71, 0.4, 29.16], [-0.42, 1.26, 29.85], [-2.01, 5.82, 7.54], [-8.05, 4.66, 8.81], [0.0, 4.65, 11.61], [-2.01, 5.81, 12.88], [0.0, 4.65, 16.01], [-2.01, 5.81, 17.28], [-2.01, 5.81, 20.07], [0.0, 4.65, 21.33], [-2.01, 5.81, 24.46], [-8.05, 4.63, 25.73], [-1.94, 4.13, 27.96], [-2.95, 5.88, 30.01], [-0.85, 0.36, 42.86], [-7.39, 6.9, 40.74], [-0.85, 0.36, 38.52], [-7.4, 6.91, 36.31], [-0.86, 0.38, 34.01], [-7.38, 6.84, 31.74], [-1.86, 2.97, 42.86], [-0.35, 2.54, 40.74], [-1.86, 2.97, 38.52], [-0.35, 2.53, 36.3], [-1.83, 2.95, 34.09], [-0.33, 2.66, 31.93], [-2.86, 5.59, 42.86], [-1.35, 5.15, 40.74], [-2.87, 5.59, 38.52], [-1.35, 5.16, 36.31], [-2.9, 5.61, 34.1], [-1.46, 5.11, 31.98], [-3.87, 1.23, 42.86], [-2.36, 0.79, 40.74], [-3.87, 1.23, 38.52], [-2.36, 0.79, 36.31], [-3.86, 1.23, 34.07], [-2.31, 0.83, 31.74], [-4.88, 3.84, 42.86], [-3.37, 3.41, 40.74], [-4.88, 3.84, 38.52], [-3.36, 3.4, 36.31], [-4.83, 3.82, 34.1], [-3.34, 3.38, 31.91], [-5.88, 6.46, 42.86], [-4.37, 6.02, 40.74], [-5.89, 6.46, 38.52], [-4.38, 6.03, 36.31], [-5.93, 6.46, 34.14], [-4.44, 6.06, 31.99], [-6.89, 2.1, 42.86], [-5.38, 1.67, 40.74], [-6.89, 2.1, 38.52], [-5.38, 1.67, 36.32], [-6.89, 2.08, 34.05], [-5.38, 1.55, 31.92], [-7.9, 4.71, 42.86], [-6.39, 4.28, 40.74], [-7.9, 4.72, 38.52], [-6.39, 4.27, 36.32], [-7.89, 4.74, 34.14], [-6.28, 4.29, 31.95]], "relaxed_positions_A": [[-4.02, 2.33, 7.54], [-2.01, 1.17, 8.81], [-2.01, 1.16, 11.61], [-4.03, 2.32, 12.88], [-2.01, 1.16, 16.01], [-4.03, 2.32, 17.28], [-4.03, 2.32, 20.07], [-2.01, 1.16, 21.33], [-4.03, 2.32, 24.46], [-1.99, 1.16, 25.72], [-2.91, 1.23, 28.43], [-5.06, 3.16, 30.04], [-6.03, 5.82, 7.54], [-4.02, 4.66, 8.81], [-4.03, 4.65, 11.61], [-6.04, 5.81, 12.88], [-4.03, 4.65, 16.01], [-6.04, 5.81, 17.28], [-6.04, 5.81, 20.07], [-4.03, 4.65, 21.33], [-6.04, 5.81, 24.46], [-4.0, 4.63, 25.7], [-5.96, 4.87, 27.81], [-7.93, 4.79, 30.1], [-8.04, 2.33, 7.54], [-6.03, 1.17, 8.81], [-6.04, 1.16, 11.61], [0.0, 2.32, 12.88], [-6.04, 1.16, 16.01], [0.0, 2.32, 17.28], [0.0, 2.32, 20.07], [-6.04, 1.16, 21.33], [0.0, 2.32, 24.46], [-6.05, 1.19, 25.94], [-5.66, 0.46, 29.2], [-0.53, 1.3, 29.9], [-2.01, 5.82, 7.54], [-8.05, 4.66, 8.81], [0.0, 4.65, 11.61], [-2.01, 5.81, 12.88], [0.0, 4.65, 16.01], [-2.01, 5.81, 17.28], [-2.01, 5.81, 20.07], [0.0, 4.65, 21.33], [-2.01, 5.81, 24.46], [-8.06, 4.63, 25.74], [-1.95, 4.03, 27.94], [-2.99, 5.68, 30.1], [-0.87, 0.41, 42.96], [-7.41, 6.94, 40.84], [-0.87, 0.41, 38.62], [-7.42, 6.96, 36.39], [-0.88, 0.42, 34.07], [-7.39, 6.9, 31.78], [-1.88, 3.02, 42.96], [-0.37, 2.59, 40.84], [-1.88, 3.02, 38.62], [-0.38, 2.57, 36.37], [-1.87, 3.01, 34.14], [-0.38, 2.7, 31.98], [-2.89, 5.63, 42.96], [-1.37, 5.2, 40.84], [-2.89, 5.64, 38.62], [-1.37, 5.21, 36.39], [-2.92, 5.66, 34.22], [-1.4, 5.15, 32.05], [-3.89, 1.28, 42.96], [-2.38, 0.84, 40.84], [-3.89, 1.28, 38.62], [-2.38, 0.85, 36.39], [-3.88, 1.3, 34.14], [-2.35, 0.83, 31.83], [-4.9, 3.89, 42.96], [-3.39, 3.46, 40.84], [-4.9, 3.89, 38.62], [-3.39, 3.45, 36.39], [-4.86, 3.87, 34.2], [-3.4, 3.49, 31.97], [-5.9, 6.51, 42.96], [-4.39, 6.07, 40.84], [-5.91, 6.51, 38.62], [-4.4, 6.09, 36.39], [-5.95, 6.49, 34.22], [-4.43, 6.09, 32.1], [-6.91, 2.15, 42.96], [-5.4, 1.72, 40.84], [-6.91, 2.15, 38.62], [-5.4, 1.71, 36.39], [-6.91, 2.14, 34.12], [-5.42, 1.59, 32.02], [-7.92, 4.76, 42.96], [-6.41, 4.33, 40.84], [-7.92, 4.77, 38.62], [-6.42, 4.32, 36.4], [-7.9, 4.79, 34.22], [-6.34, 4.33, 31.98]], "largest_force_eV_per_A": 0.029}, "notes_on_the_results": {"known_limit": "Against measurements of liquid metals on crystals with a gap, this method's works of separation did worse than predicting no change. They are those of ideal, clean faces, and can be many times the measured ones, above all on diamond, SiC and nitrides. ", "warnings": ["The joined cell has rearranged, moving an atom of Se in InSe by 2.2 Å, and another search could end elsewhere."]}, "run_times": ["structure search with the learned potential PET-MAD and D3 (96 atoms): 186 s on 16 vCPUs (AMD EPYC).", "r²SCAN+rVV10 potentials and edges of a bulk crystal in our DFT code (8 atoms): 8 s on 16 vCPUs (Intel Xeon).", "HSE06 band edges of a bulk crystal in our DFT code (8 atoms): 14 s on 16 vCPUs (Intel Xeon).", "r²SCAN+rVV10 relaxation of a slab in our DFT code, 3 runs (48 to 96 atoms): 36 to 186 s each on 16 vCPUs (AMD EPYC, Intel Xeon).", "r²SCAN+rVV10 single point of a slab in our DFT code, 3 runs (48 to 96 atoms): 22 to 620 s each on 16 vCPUs (AMD EPYC, Intel Xeon)."]}